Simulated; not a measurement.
{"film": "amorphous In–Ga oxide (In:Ga = 1:1)", "defect": "an oxygen vacancy", "series": "Oxygen vacancies in amorphous In–Ga oxide (In:Ga = 1:1), from site to site", "method": "Plane-wave PAW DFT in our DFT code, at the one k-point (¼, ¼, ¼) and at the film's own fixed lattice. r²SCAN found the structures, with the middle of a smooth cutoff at 330 eV in the searches and then at 540 eV. HSE06, DD-PBE0 and HISS are single points at those structures, at 510 eV. DD-PBE0 has 1/ε∞ = 0.275 of exact exchange, by the film's calculated ε∞, and HISS is a double range-separated hybrid. An even number of electrons was relaxed without spin, and then tested for a lower magnetic state in r²SCAN, but in the hybrids only at saddles with a narrow gap. \"HSE06, relaxed\" is no single point, but has each structure converged again in HSE06. At each charge DFT relaxed starting structures about the site, and for a full shell that stayed there a learned potential proposed more. The lowest form at the site was taken, which needn't be the lowest in the cell. Where hops were searched, it then settled, step by step, into any lower minimum that it reaches with its electrons kept, either over less than 0.2 eV or, if that minimum is no hop away, by a way no higher than its lowest hop. Values are for the settled form unless they say otherwise. A vacancy lies at that O site of the perfect film which is left over when all O are matched to those by the least movement, so it can move while trapped electrons stay on some of the same metals. An ionised one often settles at another site, and its main level then includes that move. Annealing, which wasn't done, would let an ionised one find lower sites and the glass close up further about it, and so raise its levels. A hop moves an O or H by over 1.5 Å to another site, or changes what an H is bonded to. It keeps any trapped electrons at every minimum and saddle on its way, and in r²SCAN has a barrier back of at least 0.15 eV. Its barrier is r²SCAN's highest saddle over the start, with no zero-point energy or correction for images. Where it has several, those within 0.1 eV of that one were tested too, and some lower ones, as where its prefactor is large. Its rate adds the waiting time over any of them that lengthens the wait by a quarter or more in some method. An untested one may still be the slowest. A rate is along that one way, and counts no time in any minimum but the start. A hop's end may fall further. A single hop may be undone, so these aren't the activation energies of diffusion. Climbing-image nudged elastic bands (NEBs) ran towards the likeliest neighbouring minima. A saddle was sought at each hump, and any that converged was relaxed down both sides, until saddles, or NEBs with no hump, joined the two ends, or a few rounds had run. The lowest hops found are given, with each sort of end in turn. Rates are from harmonic transition-state theory with quantum modes and no thermal expansion, times Skodje and Truhlar's tunnelling factor for a parabolic barrier. A prefactor is one saddle's rate divided by exp(−barrier/kT), so it includes the zero-point energy, which the barrier leaves out. Every method's rate has r²SCAN's prefactor, in which any other mode within 15 cm⁻¹ of zero counts as 15. The modes are the whole cell's, at the lower cutoff. Structures and charges are r²SCAN's. In, Ga and Zn count as bonded to O within 2.65, 2.35 and 2.5 Å, and to H within 2.45, 2.2 and 2.25. A bond to O is broken or made if it passes that by 0.15 Å on both sides. Coordinates are in Å from the O, the vacant site, the H or the middle of two H.", "film's_making": "The film is modelled by 8 cubic, periodic and stoichiometric cells of 180 atoms, with no surface and no hydrogen of their own. A learned potential cooled each from a melt, at 10 K/ps from 1,900 to 700 K, at no pressure. r²SCAN relaxed the cells to zero pressure, though a cube keeps a shear stress of about 1 GPa, and aged them: it put a vacancy (neutral, and +2) or a proton at each O, or a hydride beside each metal atom, relaxed, undid that and relaxed again, and kept any form that was over 0.04 eV lower with no O–O or metal–metal bond. A wider search can still find lower ones. A sputtered or ALD film isn't made so, and its structure may differ.", "known_errors": "At 34 sites r²SCAN's search was repeated with twice the effort and another seed. Of their 50 lowest barriers, 37 stayed within 0.05 eV. The rest moved by a median of 24%, and three several-fold, mostly as the defect began in another form. At the full cutoff and with opposite finite differences, 12 hops' r²SCAN prefactors moved by 0.08 of a decade (root mean square; 20%), but the harmonic approximation itself wasn't tested. Converged again in cells eight times as large, in r²SCAN at the lower cutoff, 61 barriers moved by 0.10 eV (root mean square; 12% of their mean), and most where the defect rearranges the film widely. Nine more had saddles whose filled level lay over r²SCAN's conduction edge or within 0.3 eV of it, and at least four of those ionised. Even with their electrons kept at the defect, the nine fell by 25% on average (17% in HSE06 at those structures), and two by over 75%. At the same structures, 31 r²SCAN barriers differed in VASP by 0.05 eV (root mean square; 6%). Against the RPA at the same structures, 36 barriers of defects with H were on average 12% lower in r²SCAN, and 7 to 8% in HSE06 and DD-PBE0, while HISS's scattered by 12%. For 24 of bare vacancies, the root mean square difference was 5% in HSE06 and DD-PBE0, 10% in r²SCAN and 14% in HISS. ", "lab_check": "We found no measured barrier or rate that is known to be this defect's, so these values are unchecked. Models of films' anneals and transistors' drift that were built on like calculations have missed their tests against measurements.", "cell": {"atoms": "In36 Ga36 O108", "side_Å": 13.16, "film's_density_g/cm³": 6.02}, "site": "cell 8, site 135 (InGa2), an O that was chosen at random, apart from its cell's others", "charges": [{"charge": "+2", "start": {"vacant_O_site_in_the_perfect_film": {"its_metals_(and_how_many_O_each_has)": "Ga at 1.83 Å (4 O), Ga at 1.92 Å (5 O), In at 2.05 Å (5 O)", "Bader_charge_e": -1.29, "electron's_potential_energy_over_the_mean_at_O_eV": 0.05}}, "search": "13 relaxations at neighbouring places, 20 NEBs and 19 saddles", "hops": [{"hop": "the vacancy moves", "saddles_on_the_way": 4, "at_the_highest": "a rearrangement on the way", "film's_change": {"furthest_move": "O by 1.84 Å", "move_over_0.5_Å": "8 O, 3 Ga and 1 In", "bonds_broken": "3 In–O and 1 Ga–O", "bonds_made": "5 In–O and 4 Ga–O"}, "saddle": {"its_unstable_mode_moves_most": "Ga", "moving_O's_metals": "In at 2.11 Å (5 O), In at 2.17 Å (6 O), In at 2.21 Å (6 O)", "atoms_within_3.5_Å_of_the_moving_O_xyz": "O 0.00 0.00 0.00; In 1.54 1.31 0.59; In 0.62 -1.79 1.07; In -0.83 0.24 -2.03; Ga -2.33 0.71 0.31; O -2.42 -0.98 -0.33; O -1.82 1.78 -1.09; O 2.11 -0.39 1.89; O 1.05 1.34 -2.31; O -0.31 -0.76 2.90; O 0.51 2.00 2.40; O -0.98 -3.11 0.49; O 0.05 -1.23 -3.15", "imaginary_wavenumber_cm⁻¹": 141}, "end": {"metals_about_the_emptied_site": "InGa2"}, "end_over_the_start_eV": {"r²SCAN": 0.06, "HSE06": 0.14, "DD-PBE0": 0.18, "HISS": 0.41, "HSE06, relaxed": 0.13}, "barrier_eV": {"r²SCAN": 0.88, "HSE06": 0.96, "DD-PBE0": 0.99, "HISS": 1.14, "HSE06, relaxed": 0.94}, "barrier's_range_across_methods": {"eV": 0.27, "percent_of_their_mean": 27}, "zero-point_change_eV": -0.06, "rates": {"100 °C": {"prefactor_THz": 260.0, "log10_of_the_rate_per_second": {"r²SCAN": 2.5, "HSE06": 1.5, "DD-PBE0": 1.1, "HISS": -1.1, "HSE06, relaxed": 1.7}, "range_in_decades": 3.6}, "250 °C": {"prefactor_THz": 220.0, "log10_of_the_rate_per_second": {"r²SCAN": 5.9, "HSE06": 5.1, "DD-PBE0": 4.8, "HISS": 3.3, "HSE06, relaxed": 5.3}, "range_in_decades": 2.6}, "400 °C": {"prefactor_THz": 200.0, "log10_of_the_rate_per_second": {"r²SCAN": 7.7, "HSE06": 7.1, "DD-PBE0": 6.9, "HISS": 5.7, "HSE06, relaxed": 7.3}, "range_in_decades": 2.0}}}, {"hop": "the vacancy moves", "saddles_on_the_way": 4, "film's_change": {"furthest_move": "O by 2.03 Å", "move_over_0.5_Å": "8 O, 1 In and 2 Ga", "bonds_broken": "3 In–O and 2 Ga–O", "bonds_made": "3 In–O and 6 Ga–O"}, "saddle": {"its_unstable_mode_moves_most": "O", "moving_O's_metals": "Ga at 1.82 Å (5 O), In at 2.09 Å (5 O)", "atoms_within_3.5_Å_of_the_moving_O_xyz": "O 0.00 0.00 0.00; Ga -0.63 -1.67 -0.36; In -0.51 1.80 0.93; Ga 2.11 -1.13 -0.90; O 1.16 -2.37 0.40; O 1.30 2.37 0.04; In 1.06 1.76 -1.99; O -1.83 -1.43 -1.75; O 0.80 -1.86 -2.11; O -2.10 2.06 -0.54; O 3.00 -0.28 0.54; O -0.70 0.99 -2.95; Ga 2.68 1.51 0.86; In -2.62 0.49 -1.78; O 0.15 1.26 2.95; O -1.87 -2.56 0.79; O 2.66 0.28 -2.05", "imaginary_wavenumber_cm⁻¹": 26}, "end": {"metals_about_the_emptied_site": "In2Ga"}, "end_over_the_start_eV": {"r²SCAN": 1.36, "HSE06": 1.34, "DD-PBE0": 1.37, "HISS": 1.56, "HSE06, relaxed": 1.32}, "barrier_eV": {"r²SCAN": 1.74, "HSE06": 1.77, "DD-PBE0": 1.81, "HISS": 2.06}, "barrier's_range_across_methods": {"eV": 0.32, "percent_of_their_mean": 17}, "zero-point_change_eV": -0.06, "rates": {"100 °C": {"prefactor_THz": 240.0, "log10_of_the_rate_per_second": {"r²SCAN": -9.1, "HSE06": -9.5, "DD-PBE0": -10.0, "HISS": -13.4}, "range_in_decades": 4.3}, "250 °C": {"prefactor_THz": 200.0, "log10_of_the_rate_per_second": {"r²SCAN": -2.5, "HSE06": -2.7, "DD-PBE0": -3.1, "HISS": -5.5}, "range_in_decades": 3.0}, "400 °C": {"prefactor_THz": 180.0, "log10_of_the_rate_per_second": {"r²SCAN": 1.2, "HSE06": 1.0, "DD-PBE0": 0.7, "HISS": -1.1}, "range_in_decades": 2.4}}, "notes": ["At the saddle, relaxing in HSE06 led to another structure, with a move of 0.7 Å, so that has no value."]}, {"hop": "the vacancy moves", "saddles_on_the_way": 1, "film's_change": {"furthest_move": "O by 1.55 Å", "move_over_0.5_Å": "6 O and 2 Ga", "bonds_broken": "1 In–O and 2 Ga–O", "bonds_made": "1 In–O and 4 Ga–O"}, "saddle": {"its_unstable_mode_moves_most": "O", "moving_O's_metals": "In at 1.96 Å (4 O), In at 2.09 Å (5 O)", "atoms_within_3.5_Å_of_the_moving_O_xyz": "O 0.00 0.00 0.00; In -0.15 -1.58 -1.15; In -0.71 0.65 1.85; O 1.35 0.56 2.35; Ga 2.04 -1.07 1.74; O -0.92 2.56 0.97; O 0.56 -2.25 1.91; Ga 0.29 3.03 -0.30; O 2.03 2.52 0.16; O 0.40 0.13 -3.28; O -1.82 -0.92 2.65; O -1.78 -1.37 -2.52", "imaginary_wavenumber_cm⁻¹": 90}, "end": {"metals_about_the_emptied_site": "In2Ga"}, "end_over_the_start_eV": {"r²SCAN": 1.61, "HSE06": 1.57, "DD-PBE0": 1.6, "HISS": 1.79, "HSE06, relaxed": 1.56}, "barrier_eV": {"r²SCAN": 1.86, "HSE06": 1.84, "DD-PBE0": 1.88, "HISS": 2.06, "HSE06, relaxed": 1.84}, "barrier's_range_across_methods": {"eV": 0.22, "percent_of_their_mean": 12}, "zero-point_change_eV": -0.03, "rates": {"100 °C": {"prefactor_THz": 27.0, "log10_of_the_rate_per_second": {"r²SCAN": -11.7, "HSE06": -11.5, "DD-PBE0": -11.9, "HISS": -14.4, "HSE06, relaxed": -11.4}, "range_in_decades": 3.0}, "250 °C": {"prefactor_THz": 24.0, "log10_of_the_rate_per_second": {"r²SCAN": -4.6, "HSE06": -4.4, "DD-PBE0": -4.7, "HISS": -6.5, "HSE06, relaxed": -4.3}, "range_in_decades": 2.1}, "400 °C": {"prefactor_THz": 23.0, "log10_of_the_rate_per_second": {"r²SCAN": -0.6, "HSE06": -0.4, "DD-PBE0": -0.7, "HISS": -2.1, "HSE06, relaxed": -0.4}, "range_in_decades": 1.7}}}]}, {"charge": "0", "start": {"vacant_O_site_in_the_perfect_film": {"its_metals_(and_how_many_O_each_has)": "Ga at 1.83 Å (4 O), Ga at 1.92 Å (5 O), In at 2.05 Å (5 O)", "Bader_charge_e": -1.29, "electron's_potential_energy_over_the_mean_at_O_eV": 0.05}, "trapped_electrons": {"of_the_highest_filled_level": "Ga with 3 O has 21% (and gains 0.67 e), In with 4 O has 17% (and gains 0.53 e)", "closest_of_those_metals": "Ga–In at 2.63 Å, against 3.40 in the perfect film"}}, "search": "14 relaxations at neighbouring places, 11 NEBs and 17 saddles", "ionising": "It can give electrons to the conduction band. In r²SCAN the lowest such way found has its top 0.44 eV over the start. That is only an upper bound, and has no rate, since the band lies well over its true edge at this k-point. That way is lower than any hop that was found at this charge, so in r²SCAN it would probably ionise first.", "hops": [{"hop": "the vacancy moves", "saddles_on_the_way": 1, "film's_change": {"furthest_move": "O by 2.40 Å", "move_over_0.5_Å": "1 O and 1 Ga", "bonds_broken": "2 In–O", "bonds_made": "2 In–O"}, "saddle": {"its_unstable_mode_moves_most": "O", "moving_O's_metals": "Ga at 1.78 Å (3 O), In at 2.19 Å (5 O), In at 2.30 Å (7 O)", "atoms_within_3.5_Å_of_the_moving_O_xyz": "O 0.00 0.00 0.00; Ga 0.47 -1.19 1.24; In 1.49 1.34 -0.90; In -0.98 -0.75 -1.94; O -2.17 1.01 -1.16; O -1.60 -2.17 -0.20; O 0.47 0.66 -2.59; O 0.73 -0.29 2.76; In -2.63 -0.67 0.95; O 0.66 -2.27 -1.87; O 2.00 2.19 0.99; O 0.96 -2.89 0.76; O 0.21 3.12 -0.93; In 2.58 -1.93 -0.88; Ga -1.63 2.75 -1.07; Ga -0.25 -3.42 -0.65", "imaginary_wavenumber_cm⁻¹": 169}, "end": {"trapped_electrons": {"of_the_highest_filled_level": "Ga with 3 O has 17% (and gains 0.63 e), In with 5 O has 11% (and gains 0.38 e), In with 4 O has 8% (and gains 0.26 e)", "closest_of_those_metals": "Ga–In at 2.70 Å, against 3.08 in the perfect film"}, "metals_about_the_emptied_site": "In2Ga"}, "end_over_the_start_eV": {"r²SCAN": 1.31, "HSE06": 1.29, "DD-PBE0": 1.31, "HISS": 1.39, "HSE06, relaxed": 1.28}, "barrier_eV": {"r²SCAN": 2.17, "HSE06": 2.46, "DD-PBE0": 2.63, "HISS": 3.06}, "barrier's_range_across_methods": {"eV": 0.89, "percent_of_their_mean": 35}, "zero-point_change_eV": -0.1, "rates": {"100 °C": {"prefactor_THz": 15000.0, "log10_of_the_rate_per_second": {"DD-PBE0": -19.3}}, "250 °C": {"prefactor_THz": 11000.0, "log10_of_the_rate_per_second": {"DD-PBE0": -9.2}}, "400 °C": {"prefactor_THz": 10000.0, "log10_of_the_rate_per_second": {"DD-PBE0": -3.7}}}, "notes": ["At the saddle, in r²SCAN, HSE06, HISS and relaxed HSE06, the highest filled level lies over the conduction edge or within 0.3 eV of it, so in a larger cell the band may take its electrons.", "At the saddle, relaxing in HSE06 led to another structure, with a move of 0.6 Å, so that has no value.", "Its prefactor is unusually large, as the modes are much softer at the saddle. The harmonic rate may be too high."]}]}], "note_on_the_runs": "A run of rough relaxations has up to four, with the time of all and the steps of the longest.", "run_times": ["rough r²SCAN relaxations of a search, in our DFT code, 8 runs (179 atoms): 96 to 644 s each on 8 vCPUs (AMD EPYC, Intel Xeon).", "rough r²SCAN bands, with their saddles and descents, in our DFT code, 31 runs (179 atoms): 161 to 1,933 s each on 8 vCPUs (AMD EPYC, Intel Xeon).", "r²SCAN saddle search and single point, in our DFT code, 5 runs (179 atoms): 354 to 629 s each on 8 vCPUs (AMD EPYC).", "single points in HSE06, DD-PBE0, HISS, with the search for lower states, in our DFT code, 8 runs (179 atoms): 40 to 125 s each on one H200.", "HSE06 saddle search and single point, in our DFT code, 4 runs (179 atoms): 31 to 76 s each on one H200.", "r²SCAN relaxation and single point, in our DFT code, 4 runs (179 atoms): 266 to 334 s each on 8 vCPUs (AMD EPYC).", "HSE06 relaxation and single point, in our DFT code, 4 runs (179 atoms): 24 to 30 s each on one H200.", "the whole cell's rough r²SCAN force constants, by finite differences, in our DFT code, 6 runs (179 atoms): 169 to 218 s each on one H200."]}